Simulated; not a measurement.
{"series": "Wet etching by HF₂⁻, with 4 further water molecules: Si–SiH₃, with H or SiH₃ on the centre", "what_changes": "the number of SiH₃ groups on the centre", "about": "These values are gathered from the members' own records, and the series may have further members that aren't given here. A pair of members is compared in the methods that have both. The methods disagree on it if two put it in opposite orders, each by more than any stated margin, and it's otherwise too close to tell if one is within that margin. Signs are counted likewise. A percentage is null where the mean size is within the margin. Agreement between methods doesn't show that they're right.", "quantities": [{"quantity": "the free-energy barrier at 25 °C, in kJ/mol, as the largest rise from the separate reactants, their complex or an intermediate", "methods_and_checks": ["Each cluster is a free molecule, whose name gives the bond that breaks after a dash, or as atoms 1 and 2 of its SMILES, and one step's rate isn't a film's etch rate. The functionals' values are def2-TZVPD single points by PySCF 2.15.1, in SMD water unless another continuum is named, on B3LYP-D4's structures, which a learned potential proposed, and with B3LYP-D4's vibrations. Any CCSD(T) is Psi4 1.11's DLPNO, with MP2's correction to the basis limit and ωB97M-V's solvation. The separate reactants are the cluster alone, and the etchant with its waters, each at 1 mol/L but for water, which is pure. Every method's barrier is along the path whose top is the lowest found by ωB97M-V, though it may start from a minimum beside that path, and every method's highest free energy is on that same path, which needn't be the lowest by the other methods. These calculations missed their check against measurements. ωB97M-V's barriers are 13 kJ/mol (17%) off on average for molecules in water, and order 49 of 53 clearly different pairs rightly, but its differences are about as far off as the measured ones are large. Against films' etch rates it's 27 kJ/mol (30%) off for Si, Ge and their compounds, and 44 (54%) too low for metals' oxides. It orders only 24 of 35 clear pairs of films rightly, and wrongly makes nitride faster than silica in dilute HF, and Ge slower than Si in H₂O₂."], "members": [{"member": "SiH₃–SiH₃", "note": "Associative.", "ωB97M-V": 105.0, "PBE0-D3(BJ)": 104.1, "r²SCAN-D4": 98.2, "LC-ωPBE-D3(BJ)": 119.8, "CCSD(T)": 122.0, "ωB97M-V in C-PCM": 99.9}, {"member": "SiH₂(SiH₃)–SiH₃", "note": "Associative.", "ωB97M-V": 112.7, "PBE0-D3(BJ)": 115.4, "r²SCAN-D4": 105.2, "LC-ωPBE-D3(BJ)": 126.0, "CCSD(T)": 131.9, "ωB97M-V in C-PCM": 112.4}, {"member": "SiH(SiH₃)₂–SiH₃", "note": "Associative.", "ωB97M-V": 128.6, "PBE0-D3(BJ)": 135.3, "r²SCAN-D4": 121.1, "LC-ωPBE-D3(BJ)": 143.7, "ωB97M-V in C-PCM": 126.4}], "agreement": {"margin": 4.0, "all methods": {"on_each_member's_sign": {"agree": 3, "disagree": 0}, "on_each_pair's_order": {"agree": 3, "disagree": 0}}, "PBE0-D3(BJ) against ωB97M-V": {"on_each_member's_sign": {"agree": 3, "disagree": 0}, "on_each_pair's_order": {"agree": 3, "disagree": 0}, "mean_difference": 2.83, "mean_absolute_difference_as_percent_of_the_mean_size": 3.0, "mean_absolute_difference_in_changes_between_members_as_percent_of_their_mean_size": 32.2}, "r²SCAN-D4 against ωB97M-V": {"on_each_member's_sign": {"agree": 3, "disagree": 0}, "on_each_pair's_order": {"agree": 3, "disagree": 0}, "mean_difference": -7.27, "mean_absolute_difference_as_percent_of_the_mean_size": 6.3, "mean_absolute_difference_in_changes_between_members_as_percent_of_their_mean_size": 3.0}, "LC-ωPBE-D3(BJ) against ωB97M-V": {"on_each_member's_sign": {"agree": 3, "disagree": 0}, "on_each_pair's_order": {"agree": 3, "disagree": 0}, "mean_difference": 14.4, "mean_absolute_difference_as_percent_of_the_mean_size": 12.5, "mean_absolute_difference_in_changes_between_members_as_percent_of_their_mean_size": 7.6}, "ωB97M-V in C-PCM against ωB97M-V": {"on_each_member's_sign": {"agree": 3, "disagree": 0}, "on_each_pair's_order": {"agree": 3, "disagree": 0}, "mean_difference": -2.53, "mean_absolute_difference_as_percent_of_the_mean_size": 2.2, "mean_absolute_difference_in_changes_between_members_as_percent_of_their_mean_size": 20.3}, "CCSD(T) against ωB97M-V": {"on_each_member's_sign": {"agree": 2, "disagree": 0}, "on_each_pair's_order": {"agree": 1, "disagree": 0}, "mean_difference": 18.1, "mean_absolute_difference_as_percent_of_the_mean_size": 16.6, "mean_absolute_difference_in_changes_between_members_as_percent_of_their_mean_size": 28.6}}}, {"quantity": "the path's highest free energy above the separate reactants at 25 °C, in kJ/mol", "methods_and_checks": ["Each cluster is a free molecule, whose name gives the bond that breaks after a dash, or as atoms 1 and 2 of its SMILES, and one step's rate isn't a film's etch rate. The functionals' values are def2-TZVPD single points by PySCF 2.15.1, in SMD water unless another continuum is named, on B3LYP-D4's structures, which a learned potential proposed, and with B3LYP-D4's vibrations. Any CCSD(T) is Psi4 1.11's DLPNO, with MP2's correction to the basis limit and ωB97M-V's solvation. The separate reactants are the cluster alone, and the etchant with its waters, each at 1 mol/L but for water, which is pure. Every method's barrier is along the path whose top is the lowest found by ωB97M-V, though it may start from a minimum beside that path, and every method's highest free energy is on that same path, which needn't be the lowest by the other methods. These calculations missed their check against measurements. ωB97M-V's barriers are 13 kJ/mol (17%) off on average for molecules in water, and order 49 of 53 clearly different pairs rightly, but its differences are about as far off as the measured ones are large. Against films' etch rates it's 27 kJ/mol (30%) off for Si, Ge and their compounds, and 44 (54%) too low for metals' oxides. It orders only 24 of 35 clear pairs of films rightly, and wrongly makes nitride faster than silica in dilute HF, and Ge slower than Si in H₂O₂."], "members": [{"member": "SiH₃–SiH₃", "ωB97M-V": 105.0, "PBE0-D3(BJ)": 104.1, "r²SCAN-D4": 98.2, "LC-ωPBE-D3(BJ)": 119.8, "CCSD(T)": 122.0, "ωB97M-V in C-PCM": 99.9}, {"member": "SiH₂(SiH₃)–SiH₃", "ωB97M-V": 112.7, "PBE0-D3(BJ)": 115.4, "r²SCAN-D4": 105.2, "LC-ωPBE-D3(BJ)": 126.0, "CCSD(T)": 131.9, "ωB97M-V in C-PCM": 112.4}, {"member": "SiH(SiH₃)₂–SiH₃", "ωB97M-V": 128.6, "PBE0-D3(BJ)": 135.3, "r²SCAN-D4": 121.1, "LC-ωPBE-D3(BJ)": 143.7, "ωB97M-V in C-PCM": 126.4}], "agreement": {"margin": 4.0, "all methods": {"on_each_member's_sign": {"agree": 3, "disagree": 0}, "on_each_pair's_order": {"agree": 3, "disagree": 0}}, "PBE0-D3(BJ) against ωB97M-V": {"on_each_member's_sign": {"agree": 3, "disagree": 0}, "on_each_pair's_order": {"agree": 3, "disagree": 0}, "mean_difference": 2.83, "mean_absolute_difference_as_percent_of_the_mean_size": 3.0, "mean_absolute_difference_in_changes_between_members_as_percent_of_their_mean_size": 32.2}, "r²SCAN-D4 against ωB97M-V": {"on_each_member's_sign": {"agree": 3, "disagree": 0}, "on_each_pair's_order": {"agree": 3, "disagree": 0}, "mean_difference": -7.27, "mean_absolute_difference_as_percent_of_the_mean_size": 6.3, "mean_absolute_difference_in_changes_between_members_as_percent_of_their_mean_size": 3.0}, "LC-ωPBE-D3(BJ) against ωB97M-V": {"on_each_member's_sign": {"agree": 3, "disagree": 0}, "on_each_pair's_order": {"agree": 3, "disagree": 0}, "mean_difference": 14.4, "mean_absolute_difference_as_percent_of_the_mean_size": 12.5, "mean_absolute_difference_in_changes_between_members_as_percent_of_their_mean_size": 7.6}, "ωB97M-V in C-PCM against ωB97M-V": {"on_each_member's_sign": {"agree": 3, "disagree": 0}, "on_each_pair's_order": {"agree": 3, "disagree": 0}, "mean_difference": -2.53, "mean_absolute_difference_as_percent_of_the_mean_size": 2.2, "mean_absolute_difference_in_changes_between_members_as_percent_of_their_mean_size": 20.3}, "CCSD(T) against ωB97M-V": {"on_each_member's_sign": {"agree": 2, "disagree": 0}, "on_each_pair's_order": {"agree": 1, "disagree": 0}, "mean_difference": 18.1, "mean_absolute_difference_as_percent_of_the_mean_size": 16.6, "mean_absolute_difference_in_changes_between_members_as_percent_of_their_mean_size": 28.6}}}]}